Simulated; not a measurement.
{"series": "Local modes of Cl_Se–v_Se in bulk 2H-WSe₂, by charge", "what_changes": "the charge", "about": "These values are gathered from the members' own records, and the series may have further members that aren't given here. A pair of members is compared in the methods that have both. The methods disagree on it if two put it in opposite orders, each by more than any stated margin, and it's otherwise too close to tell if one is within that margin. Signs are counted likewise. A percentage is null where the mean size is within the margin. Agreement between methods doesn't show that they're right.", "quantities": [{"quantity": "the harmonic wavenumber of the highest local vibrational mode of the defect's light atoms and their neighbours, in cm⁻¹", "methods_and_checks": ["Plane-wave PAW DFT in VASP, by finite displacements, in cells of 64 to 224 sites. Each method relaxes the defect itself, on one fixed lattice. A mode counts as local only outside the host's phonon bands, so a defect with none may still vibrate faster than one whose mode lies in a gap between them. Another method's value is for the mode that is highest in r²SCAN, though it may not be that method's own highest. It's r²SCAN's value times their ratio, which may be from a smaller cell or fewer k-points. A small v is a vacancy. For modes of heavier atoms, r²SCAN passed a check against 45 measured lines in semiconductors, with none in an oxide. It found no mode for one. Its harmonic values of the rest were 2.0% off on average and 9% at worst, and its changes between defects in one host were 8% off, with the right sign in 269 of the 270 that were over 3%. HSE06 was about 2% off, and PBEsol and RPBE 3 to 4% too low."], "members": [{"member": "-1", "note": "In r²SCAN no such mode was found."}, {"member": "0", "note": "In r²SCAN it lies 2% above the host's phonon bands, but so near them that the longest longitudinal optical waves, which the cell lacks, may reach it. The light atom with the largest share is Cl (51%), which is nearest to W at 2.43 Å and W at 2.43 Å.", "r²SCAN": 319.0, "HSE06": 327.0, "PBEsol": 317.0, "RPBE": 311.0}, {"member": "+1", "note": "In r²SCAN it lies 3% above the host's phonon bands, but so near them that the longest longitudinal optical waves, which the cell lacks, may reach it. The light atom with the largest share is Cl (56%), which is nearest to W at 2.43 Å and W at 2.43 Å.", "r²SCAN": 323.0, "HSE06": 334.0, "PBEsol": 328.0, "RPBE": 320.0}], "agreement": {"margin": 10.0, "all methods": {"on_each_member's_sign": {"agree": 2, "disagree": 0}, "on_each_pair's_order": {"agree": 0, "disagree": 0, "too_close_to_tell": 1}}, "HSE06 against r²SCAN": {"on_each_member's_sign": {"agree": 2, "disagree": 0}, "on_each_pair's_order": {"agree": 0, "disagree": 0, "too_close_to_tell": 1}, "mean_difference": 9.5, "mean_absolute_difference_as_percent_of_the_mean_size": 3.0, "mean_absolute_difference_in_changes_between_members_as_percent_of_their_mean_size": null}, "PBEsol against r²SCAN": {"on_each_member's_sign": {"agree": 2, "disagree": 0}, "on_each_pair's_order": {"agree": 0, "disagree": 0, "too_close_to_tell": 1}, "mean_difference": 1.5, "mean_absolute_difference_as_percent_of_the_mean_size": 1.1, "mean_absolute_difference_in_changes_between_members_as_percent_of_their_mean_size": null}, "RPBE against r²SCAN": {"on_each_member's_sign": {"agree": 2, "disagree": 0}, "on_each_pair's_order": {"agree": 0, "disagree": 0, "too_close_to_tell": 1}, "mean_difference": -5.5, "mean_absolute_difference_as_percent_of_the_mean_size": 1.7, "mean_absolute_difference_in_changes_between_members_as_percent_of_their_mean_size": null}}}]}